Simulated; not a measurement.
{"material": "Pa-3 SrN₂O₆(100) on P4₂/nmc ZrO₂(001)", "family": "junctions of semiconductors and insulators", "design": {"substrate": "ZrO2 P4_2/nmc", "film": "SrN2O6", "fit": 1}, "method": "One abrupt interface between two stoichiometric slabs in vacuum, at 0 K, with the film strained to the substrate. Indices are on the axes of each space group's standard setting. Each crystal was relaxed beforehand in r²SCAN+rVV10 in VASP. The learned potential PET-MAD ranked its faces and endings, and with D3 chose the arrangement, and but for magnetic metals and some other magnets set the film's thinning and inner displacements and each slab's far face, which DFT holds as they are. r²SCAN+rVV10 in our DFT code (PAW, 480 eV, dipole correction) relaxed up to 6 Å on each side of the interface, and the same atoms of each slab alone, for up to three pairs of endings. The values are those of the pair with the highest work of separation less the cost of its two cuts, which is the potential's less what the bare slabs gain in DFT. Band edges are those of the unstrained bulk crystals in HSE06, plus any spin–orbit shift from r²SCAN in VASP, lined up by the atoms' potentials in each slab's middle, and followed to the interface along any field there.", "check_against_measurements": {"summary": "The valence offsets were compared with published measurements on 103 pairs, whatever face was measured, and the conduction offsets on 40, many of them derived from measured gaps. They were 0.91 and 0.93 eV off (root mean square). Half of the valence offsets were within 0.38 eV, but 19 missed by over 1 eV, and the worst by 3.9 eV. Sorted afterwards, those with a face that is said to be made neutral by a partly filled plane, or with a warning of a field, did no better than predicting no change, and those with a gap of over 6 eV were about 1.2 eV off. The work and the dipole are unchecked. About a fifth of the library was added after this comparison: most of its magnets, ordered alloys and semimetals, every crystal of over 24 atoms, and those with Pr, Nd or a noble gas.", "properties": {"valence offset": {"bar": "missed, with a mean error in a change of 0.92 eV, against a bar of 0.35 and 1.76 for predicting no change", "least_change_taken_as_resolved": "0.95 eV"}, "conduction offset": {"bar": "missed, with a mean error in a change of 0.70 eV, against a bar of 0.35 and 1.42 for predicting no change", "least_change_taken_as_resolved": "0.95 eV"}}}, "warnings": ["Only those faces of SrN₂O₆ that have small cells were tried, so it may have one of lower energy.", "Nothing tests how far the two crystals would react in time, or whether this interface could be grown. Other faces, endings or oxygen contents can give very different values."], "caution": "Some of these results are doubtful; see the notes after them.", "substrate": {"formula": "ZrO2", "space_group": "P4_2/nmc", "lattice_lengths_A": [3.596, 3.596, 5.201], "face": "(001)", "cells_in_the_ending": 1, "outer_planes_before_relaxing": "O, Zr at 1.0 Å, O at 2.1 Å, O at 2.6 Å", "on_the_relaxed_bare_face": "each element's outermost atom lies at a depth of 0.0 Å for O and 0.9 Å for Zr", "hse06_gap_eV": 5.69, "r2scan_rvv10_gap_without_spin_orbit_coupling_eV": 4.58, "spin_orbit_coupling_included": true, "bare_ionisation_energy_eV": 8.9, "bare_electron_affinity_eV": 3.21}, "film": {"formula": "SrN2O6", "space_group": "Pa-3", "lattice_lengths_A": [7.684, 7.684, 7.684], "face": "(100)", "cells_in_the_ending": 1, "outer_planes_before_relaxing": "O₄, N₂ at 0.5 Å, Sr₂O₂ at 1.7 Å, O₂ at 1.9 Å", "on_the_relaxed_bare_face": "each element's outermost atom lies at a depth of 0.0 Å for O, 0.6 Å for N and 1.8 Å for Sr", "note": "The lattice lengths are the unstrained crystal's, and the bare levels the strained film's.", "hse06_gap_eV": 5.78, "r2scan_rvv10_gap_without_spin_orbit_coupling_eV": 4.31, "spin_orbit_coupling_included": true, "bare_ionisation_energy_eV": 9.47, "bare_electron_affinity_eV": 3.69}, "fit": "1 cell of SrN₂O₆(100) on 5 of ZrO₂(001), with [010] along [120], in 64.7 Å² and 195 atoms; the film is strained by +4.6% and +4.6% in the plane and −4.5% along its normal", "values": {"valence_offset_eV": -0.46, "conduction_offset_eV": -0.37, "work_of_separation_J_per_m2": 0.65, "shortest_distance_across_A": 2.42, "interface_dipole_eV": 0.11, "alignment": "staggered (type II), with the lower conduction edge in SrN₂O₆ and the higher valence edge in ZrO₂"}, "standard_errors": {}, "definitions": {"valence_offset_eV": "The film's valence edge less the substrate's.", "conduction_offset_eV": "The film's conduction edge less the substrate's.", "work_of_separation_J_per_m2": "The energy to part the interface into two relaxed slabs, with the film still strained.", "shortest_distance_across_A": "The shortest distance between an atom of the substrate and one of the film.", "interface_dipole_eV": "How far joining raises the film's levels against the substrate's, from where a common vacuum level puts them."}, "search": ["the learned potential PET-MAD, with D3's dispersion, relaxed 32 placings, and has a work of separation of 0.62 J/m² for this one", "ZrO₂ ends, before relaxing and in one cell of its face, in O, Zr at 1.0 Å, O at 2.1 Å, O at 2.6 Å", "SrN₂O₆ ends, before relaxing and in one cell of its face, in O₄, N₂ at 0.5 Å, Sr₂O₂ at 1.7 Å, O₂ at 1.9 Å"], "other_endings": [], "bonding": "shortest distance across 2.42 Å (O–Zr, the film's atom first); contacts within 1.17 times their covalent radii and 0.7 Å of both atoms' shortest: O–Zr 9.3 per nm² at 2.42–2.77 Å, Sr–O 4.6 per nm² at 2.55–2.81 Å", "structure": {"cell_A": [[3.596, 7.192, 0.0], [-7.192, 3.596, 0.0], [0.0, 0.0, 50.4]], "symbols": "O Zr O O Zr O O Zr O O Zr O O Zr O O Zr O O Zr O O Zr O O Zr O O Zr O O Zr O O Zr O O Zr O O Zr O O Zr O O Zr O O Zr O O Zr O O Zr O O Zr O O Zr O O Zr O O Zr O O Zr O O Zr O O Zr O O Zr O O Zr O O Zr O O Zr O O Zr O O Zr O O Zr O O Zr O O Zr O O O O O N N O O Sr Sr O O N N O O O O O O O O N N O O Sr Sr O O N N O O O O O O O O N N O O Sr Sr O O N N O O O O O O O O N N O O Sr Sr O O N N O O O O O O O O N N O O Sr Sr O O N N O O O O", "substrate_atoms": 105, "positions_from_the_learned_potential_A": [[-1.82, 3.6, 6.94], [-1.81, 5.4, 7.89], [-3.61, 5.4, 8.82], [-1.81, 3.6, 9.56], [-3.61, 3.6, 10.53], [-3.6, 5.4, 11.53], [-1.8, 3.6, 12.14], [-1.8, 5.39, 13.15], [-3.6, 5.39, 14.19], [-1.8, 3.6, 14.71], [-3.6, 3.6, 15.75], [-3.6, 5.39, 16.79], [-1.8, 3.6, 17.31], [-1.8, 5.39, 18.35], [-3.6, 5.41, 19.35], [-1.78, 3.62, 19.96], [-3.59, 3.6, 20.95], [-3.61, 5.41, 21.92], [-1.87, 3.56, 22.63], [-1.95, 5.38, 23.6], [-3.72, 4.87, 24.46], [-1.82, 7.2, 6.94], [-1.81, 9.0, 7.89], [-3.61, 9.0, 8.82], [-1.81, 7.2, 9.56], [-3.61, 7.19, 10.53], [-3.6, 8.99, 11.53], [-1.8, 7.19, 12.14], [-1.8, 8.99, 13.15], [-3.6, 8.99, 14.19], [-1.8, 7.19, 14.71], [-3.6, 7.19, 15.75], [-3.6, 8.99, 16.79], [-1.8, 7.19, 17.31], [-1.8, 8.99, 18.35], [-3.6, 9.0, 19.35], [-1.8, 7.22, 19.93], [-3.6, 7.2, 20.94], [-3.72, 9.01, 21.9], [-1.85, 7.16, 22.56], [-1.84, 9.01, 23.44], [-3.5, 9.39, 24.42], [-5.41, 3.6, 6.94], [-5.41, 5.4, 7.89], [-0.02, 1.81, 8.82], [-5.41, 3.6, 9.56], [3.58, 7.19, 10.53], [-0.01, 1.8, 11.53], [-5.4, 3.6, 12.14], [-5.39, 5.39, 13.15], [0.0, 1.8, 14.19], [-5.39, 3.6, 14.71], [0.0, 0.0, 15.75], [0.0, 1.8, 16.79], [-5.39, 3.6, 17.31], [-5.39, 5.39, 18.35], [-0.0, 1.78, 19.37], [-5.39, 3.6, 19.9], [-7.15, 3.62, 20.93], [-0.08, 1.79, 21.99], [-5.45, 3.64, 22.5], [-5.47, 5.38, 23.6], [-0.05, 2.05, 24.63], [1.78, 3.6, 6.94], [1.78, 5.4, 7.89], [-0.02, 5.4, 8.82], [1.78, 3.6, 9.56], [-0.02, 3.6, 10.53], [-0.01, 5.4, 11.53], [1.8, 3.6, 12.14], [1.8, 5.39, 13.15], [0.0, 5.39, 14.19], [-5.39, 7.19, 14.71], [0.0, 3.6, 15.75], [0.0, 5.39, 16.79], [-5.39, 7.19, 17.31], [1.8, 5.39, 18.35], [-0.0, 5.43, 19.36], [1.77, 3.59, 19.96], [-0.01, 3.59, 21.0], [0.03, 5.38, 21.96], [-5.38, 7.18, 22.69], [1.78, 5.4, 23.69], [-0.17, 5.1, 24.55], [1.78, 7.2, 6.94], [-1.81, 1.8, 7.89], [-3.61, 1.81, 8.82], [1.78, 7.2, 9.56], [-0.02, 7.19, 10.53], [-0.01, 8.99, 11.53], [1.8, 7.19, 12.14], [-1.8, 1.8, 13.15], [-3.6, 1.8, 14.19], [1.8, 7.19, 14.71], [0.0, 7.19, 15.75], [-3.6, 1.8, 16.79], [1.8, 7.19, 17.31], [-1.8, 1.8, 18.35], [-3.59, 1.83, 19.35], [1.79, 7.21, 20.02], [-0.02, 7.17, 20.98], [-0.07, 8.99, 21.93], [1.62, 7.23, 22.88], [-1.87, 1.85, 23.72], [-3.78, 1.9, 24.6], [-3.21, 3.52, 43.46], [0.45, 1.96, 43.36], [-1.25, 4.43, 43.25], [-6.25, 3.44, 43.18], [-6.14, 4.62, 42.81], [-2.14, 3.67, 42.85], [-5.41, 4.88, 41.8], [-1.96, 3.02, 41.77], [0.71, 3.85, 41.58], [-0.96, 9.44, 41.57], [0.26, 6.69, 41.68], [-3.55, 8.06, 41.66], [0.88, 6.94, 40.62], [-3.37, 7.43, 40.6], [-4.32, 6.82, 40.05], [0.82, 8.07, 40.1], [-2.24, 7.4, 40.06], [1.57, 6.04, 40.07], [-0.2, 2.48, 39.55], [-4.06, 3.77, 39.47], [-6.14, 3.14, 39.54], [-0.96, 4.51, 39.47], [-5.24, 3.85, 39.03], [-0.95, 3.34, 39.04], [-5.5, 4.62, 38.1], [-1.69, 3.02, 38.09], [-2.89, 5.76, 37.95], [2.5, 7.56, 37.95], [-0.29, 6.9, 37.81], [-4.09, 8.52, 37.81], [-0.55, 7.64, 36.83], [-4.8, 8.14, 36.85], [0.34, 8.42, 36.37], [-4.69, 6.96, 36.4], [1.58, 5.35, 36.31], [-1.69, 7.62, 36.3], [-3.49, 4.01, 35.94], [-0.22, 1.75, 35.92], [-1.46, 4.82, 35.87], [-6.49, 3.36, 35.84], [-6.59, 4.54, 35.38], [-2.34, 4.04, 35.42], [-5.88, 4.92, 34.43], [-2.09, 3.3, 34.44], [0.7, 3.96, 34.28], [-1.09, 9.36, 34.28], [0.11, 6.61, 34.14], [-3.7, 8.22, 34.14], [0.81, 6.99, 33.18], [-3.44, 7.48, 33.16], [-4.32, 6.71, 32.7], [0.7, 8.16, 32.73], [-2.29, 7.51, 32.63], [1.63, 6.18, 32.64], [-0.17, 2.59, 32.25], [-4.09, 3.91, 32.27], [-6.11, 3.1, 32.2], [-1.09, 4.57, 32.16], [-5.23, 3.88, 31.74], [-0.98, 3.39, 31.71], [-5.5, 4.62, 30.76], [-1.69, 3.02, 30.75], [-2.89, 5.76, 30.61], [2.5, 7.56, 30.61], [-0.3, 6.76, 30.47], [-4.23, 8.53, 30.35], [-0.52, 7.64, 29.63], [-4.91, 8.06, 29.41], [0.41, 8.36, 29.21], [-4.78, 6.86, 29.09], [1.48, 5.2, 28.79], [-1.68, 7.81, 29.18], [-3.54, 4.09, 28.62], [-0.16, 1.75, 28.4], [-1.52, 4.84, 28.48], [-3.03, 10.5, 28.39], [-6.6, 4.46, 27.92], [-2.46, 4.17, 28.0], [-5.81, 4.75, 26.99], [-2.32, 3.58, 26.91], [0.33, 3.82, 26.76], [-0.96, 9.32, 27.04], [-0.09, 6.78, 26.96], [-3.37, 7.93, 26.93], [1.03, 6.98, 26.46], [-3.49, 7.38, 25.86], [-4.65, 7.14, 25.38], [1.48, 8.13, 26.34], [-2.45, 7.08, 25.2], [1.71, 6.0, 26.06]], "relaxed_positions_A": [[-1.82, 3.6, 6.94], [-1.81, 5.4, 7.89], [-3.61, 5.4, 8.82], [-1.81, 3.6, 9.56], [-3.61, 3.6, 10.53], [-3.6, 5.4, 11.53], [-1.8, 3.6, 12.14], [-1.8, 5.39, 13.15], [-3.6, 5.39, 14.19], [-1.8, 3.6, 14.71], [-3.6, 3.6, 15.75], [-3.6, 5.39, 16.79], [-1.8, 3.6, 17.31], [-1.8, 5.39, 18.35], [-3.6, 5.41, 19.37], [-1.78, 3.61, 19.95], [-3.59, 3.59, 20.95], [-3.6, 5.41, 21.93], [-1.85, 3.57, 22.63], [-1.92, 5.37, 23.59], [-3.68, 4.88, 24.47], [-1.82, 7.2, 6.94], [-1.81, 9.0, 7.89], [-3.61, 9.0, 8.82], [-1.81, 7.2, 9.56], [-3.61, 7.19, 10.53], [-3.6, 8.99, 11.53], [-1.8, 7.19, 12.14], [-1.8, 8.99, 13.15], [-3.6, 8.99, 14.19], [-1.8, 7.19, 14.71], [-3.6, 7.19, 15.75], [-3.6, 8.99, 16.79], [-1.8, 7.19, 17.31], [-1.8, 8.99, 18.35], [-3.6, 9.0, 19.36], [-1.81, 7.21, 19.93], [-3.61, 7.2, 20.94], [-3.7, 9.01, 21.91], [-1.84, 7.16, 22.55], [-1.82, 9.01, 23.43], [-3.47, 9.39, 24.42], [-5.41, 3.6, 6.94], [-5.41, 5.4, 7.89], [-0.02, 1.81, 8.82], [-5.41, 3.6, 9.56], [3.58, 7.19, 10.53], [-0.01, 1.8, 11.53], [-5.4, 3.6, 12.14], [-5.39, 5.39, 13.15], [0.0, 1.8, 14.19], [-5.39, 3.6, 14.71], [0.0, 0.0, 15.75], [0.0, 1.8, 16.79], [-5.39, 3.6, 17.31], [-5.39, 5.39, 18.35], [-0.0, 1.78, 19.38], [-5.38, 3.59, 19.9], [-7.15, 3.62, 20.93], [-0.08, 1.78, 22.0], [-5.44, 3.64, 22.5], [-5.42, 5.38, 23.59], [-0.01, 2.06, 24.62], [1.78, 3.6, 6.94], [1.78, 5.4, 7.89], [-0.02, 5.4, 8.82], [1.78, 3.6, 9.56], [-0.02, 3.6, 10.53], [-0.01, 5.4, 11.53], [1.8, 3.6, 12.14], [1.8, 5.39, 13.15], [0.0, 5.39, 14.19], [-5.39, 7.19, 14.71], [0.0, 3.6, 15.75], [0.0, 5.39, 16.79], [-5.39, 7.19, 17.31], [1.8, 5.39, 18.35], [-0.0, 5.42, 19.37], [1.77, 3.59, 19.95], [-0.01, 3.59, 21.01], [0.02, 5.38, 21.97], [-5.38, 7.19, 22.66], [1.81, 5.39, 23.69], [-0.15, 5.1, 24.55], [1.78, 7.2, 6.94], [-1.81, 1.8, 7.89], [-3.61, 1.81, 8.82], [1.78, 7.2, 9.56], [-0.02, 7.19, 10.53], [-0.01, 8.99, 11.53], [1.8, 7.19, 12.14], [-1.8, 1.8, 13.15], [-3.6, 1.8, 14.19], [1.8, 7.19, 14.71], [0.0, 7.19, 15.75], [-3.6, 1.8, 16.79], [1.8, 7.19, 17.31], [-1.8, 1.8, 18.35], [-3.59, 1.82, 19.36], [1.79, 7.2, 20.02], [-0.03, 7.16, 20.97], [-0.06, 8.99, 21.93], [1.64, 7.22, 22.89], [-1.83, 1.85, 23.71], [-3.76, 1.91, 24.58], [-3.23, 3.51, 43.4], [0.43, 1.95, 43.3], [-1.27, 4.42, 43.19], [-6.27, 3.43, 43.12], [-6.17, 4.61, 42.74], [-2.16, 3.66, 42.79], [-5.43, 4.87, 41.74], [-1.98, 3.01, 41.71], [0.69, 3.84, 41.52], [-0.98, 9.43, 41.51], [0.24, 6.68, 41.62], [-3.57, 8.04, 41.6], [0.86, 6.92, 40.56], [-3.39, 7.42, 40.54], [-4.34, 6.81, 39.99], [0.8, 8.06, 40.04], [-2.26, 7.39, 40.0], [1.55, 6.03, 40.01], [-0.22, 2.47, 39.49], [-4.08, 3.76, 39.41], [-6.16, 3.13, 39.48], [-0.98, 4.5, 39.41], [-5.26, 3.84, 38.97], [-0.97, 3.32, 38.98], [-5.52, 4.61, 38.04], [-1.71, 3.0, 38.02], [-2.91, 5.75, 37.89], [2.48, 7.55, 37.89], [-0.31, 6.89, 37.74], [-4.11, 8.5, 37.75], [-0.57, 7.63, 36.77], [-4.82, 8.12, 36.79], [0.32, 8.41, 36.31], [-4.71, 6.95, 36.34], [1.56, 5.34, 36.25], [-1.71, 7.61, 36.24], [-3.51, 4.0, 35.88], [-0.24, 1.74, 35.86], [-1.48, 4.8, 35.81], [-6.51, 3.35, 35.78], [-6.61, 4.53, 35.32], [-2.36, 4.03, 35.35], [-5.9, 4.91, 34.36], [-2.11, 3.29, 34.38], [0.68, 3.95, 34.22], [-1.12, 9.35, 34.22], [0.09, 6.6, 34.08], [-3.72, 8.21, 34.08], [0.79, 6.97, 33.12], [-3.46, 7.47, 33.1], [-4.34, 6.69, 32.64], [0.68, 8.15, 32.67], [-2.31, 7.5, 32.57], [1.61, 6.17, 32.58], [-0.19, 2.58, 32.19], [-4.11, 3.9, 32.2], [-6.14, 3.09, 32.13], [-1.11, 4.55, 32.1], [-5.25, 3.87, 31.67], [-1.0, 3.38, 31.65], [-5.52, 4.61, 30.7], [-1.71, 3.0, 30.69], [-2.91, 5.75, 30.55], [2.48, 7.55, 30.55], [-0.32, 6.76, 30.45], [-4.18, 8.49, 30.35], [-0.55, 7.63, 29.58], [-4.91, 8.08, 29.41], [0.39, 8.37, 29.17], [-4.87, 6.88, 29.07], [1.51, 5.29, 28.83], [-1.7, 7.78, 29.12], [-3.55, 4.11, 28.56], [-0.17, 1.73, 28.39], [-1.5, 4.83, 28.46], [-3.04, 10.48, 28.36], [-6.6, 4.45, 27.9], [-2.44, 4.16, 27.97], [-5.82, 4.74, 26.98], [-2.28, 3.53, 26.9], [0.37, 3.83, 26.77], [-0.96, 9.31, 27.0], [-0.08, 6.75, 26.96], [-3.42, 7.84, 26.96], [1.04, 6.96, 26.45], [-3.49, 7.34, 25.86], [-4.64, 7.13, 25.33], [1.48, 8.12, 26.31], [-2.44, 7.09, 25.22], [1.74, 5.98, 26.06]], "largest_force_eV_per_A": 0.238}, "notes_on_the_results": {"warnings": ["In the slab of SrN₂O₆, the elements' potentials have shifted from the bulk's by amounts that differ by 0.29 eV, and their mean places its edges.", "The joined cell has rearranged, moving an atom of O in SrN₂O₆ by 1.3 Å, and another search could end elsewhere."]}, "run_times": ["structure search with the learned potential PET-MAD and D3 (195 atoms): 995 s on 16 vCPUs (AMD EPYC).", "r²SCAN+rVV10 potentials and edges of a bulk crystal in our DFT code, 2 runs (6 to 36 atoms): 4 to 6 s each on 16 vCPUs (AMD EPYC).", "HSE06 band edges of a bulk crystal in our DFT code (6 atoms): 6 s on 16 vCPUs (AMD EPYC).", "HSE06 band edges of a bulk crystal in our DFT code (36 atoms): 16 s on 60 vCPUs (AMD EPYC).", "r²SCAN+rVV10 relaxation of a slab in our DFT code, 3 runs (90 to 195 atoms): 131 to 474 s each on 16 vCPUs (Intel Xeon).", "r²SCAN+rVV10 single point of a slab in our DFT code, 3 runs (90 to 195 atoms): 72 to 341 s each on 16 vCPUs (Intel Xeon)."]}